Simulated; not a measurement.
{"formula": "Ba3AsAt2", "space_group": "C2/m", "property": "Bader charges", "method": {"name": "r²SCAN+rVV10, with Bader's analysis of the density", "program": "our DFT code", "known_error": "In our tests on over 100 crystals, our DFT code's and VASP's mean charges of an element differed by 0.01 e in the median, and by about 0.3 e at most, in perchlorates, where our DFT code's match a calculation with all the electrons."}, "notes": ["A Bader charge is not an oxidation state: in a salt it's usually smaller, and in an alloy it also counts how the atoms share the space.", "Our own script averages the atoms' charges, and gives any maximum of the density on a bond between two like atoms of a non-metal or metalloid to those atoms.", "Electrons between the atoms, as in an electride, count as an atom's unless the density has a maximum there.", "The values leave out spin–orbit coupling.", "The remaining notes are on the crystal's structure and ground state.", "Nearly all the compounds of At from which the hull is built are copies of like elements' compounds, so a missing competing phase is likelier than usual.", "Spin–orbit coupling, left out unless a result names it, is strong in At. In our r²SCAN tests it raised four astatides' formation energies by 0.2 eV per At atom, lowered KAtF₄'s by as much, and narrowed the astatides' gaps by up to 0.9 eV."], "values": {"mean_charges_e": {"Ba": 1.25, "As": -1.98, "At": -0.89}, "mean_basin_volumes_Å3": {"Ba": 31.4, "As": 48.6, "At": 57.2}}, "structure": {"cell": {"a": 8.499, "b": 14.657, "c": 8.722, "beta": 108.78}, "sites": [["Ba", "4i", 0.2924, 0, 0.7902], ["Ba", "8j", 0.2454, 0.3189, 0.7817], ["As", "4g", 0, 0.3314, 0], ["At", "2a", 0, 0, 0], ["At", "2d", 0, 0.5, 0.5], ["At", "4h", 0, 0.1549, 0.5]], "relaxed_in": "r²SCAN+rVV10", "starting_structure": "a guess, made by putting other elements into another crystal's structure, with its cell estimated from like compounds, by learned potentials and a fit to DFT's volumes"}, "ground_state": {"method": "r²SCAN+rVV10", "program": "our DFT code", "energy_above_hull_meV_per_atom": 0, "magnetic_order": "none"}, "run_times": {"this_property": ["Our DFT code, r²SCAN+rVV10 single point with Bader charges (12 atoms, 192 k-points): 47 s on 16 vCPUs (Intel Xeon)."]}}